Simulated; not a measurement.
{"material": "P6₃mc ZnO(0001)A on P-3m1 Sm₂O₂S(0001)", "family": "junctions of semiconductors and insulators", "design": {"substrate": "Sm2O2S", "film": "ZnO", "fit": 1}, "method": "One abrupt interface between two stoichiometric slabs in vacuum, at 0 K, with the film strained to the substrate. Indices are on the axes of each space group's standard setting. Each crystal was relaxed beforehand in r²SCAN+rVV10 in VASP. The learned potential PET-MAD ranked its faces and endings, and with D3 chose the arrangement, and but for magnetic metals and some other magnets set the film's thinning and inner displacements and each slab's far face, which DFT holds as they are. r²SCAN+rVV10 in our DFT code (PAW, 480 eV, dipole correction) relaxed up to 6 Å on each side of the interface, and the same atoms of each slab alone, for up to three pairs of endings. The values are those of the pair with the highest work of separation less the cost of its two cuts, which is the potential's less what the bare slabs gain in DFT. Band edges are those of the unstrained bulk crystals in HSE06, plus any spin–orbit shift from r²SCAN in VASP, lined up by the atoms' potentials in each slab's middle, and followed to the interface along any field there.", "check_against_measurements": {"summary": "The valence offsets were compared with published measurements on 103 pairs, whatever face was measured, and the conduction offsets on 40, many of them derived from measured gaps. They were 0.91 and 0.93 eV off (root mean square). Half of the valence offsets were within 0.38 eV, but 19 missed by over 1 eV, and the worst by 3.9 eV. Sorted afterwards, those with a face that is said to be made neutral by a partly filled plane, or with a warning of a field, did no better than predicting no change, and those with a gap of over 6 eV were about 1.2 eV off. The work and the dipole are unchecked. About a fifth of the library was added after this comparison: most of its magnets, ordered alloys and semimetals, every crystal of over 24 atoms, and those with Pr, Nd or a noble gas.", "properties": {"valence offset": {"bar": "missed, with a mean error in a change of 0.92 eV, against a bar of 0.35 and 1.76 for predicting no change", "least_change_taken_as_resolved": "0.95 eV"}, "conduction offset": {"bar": "missed, with a mean error in a change of 0.70 eV, against a bar of 0.35 and 1.42 for predicting no change", "least_change_taken_as_resolved": "0.95 eV"}}}, "known_limit": "Where our DFT code holds a lanthanide's 4f shell in the core, it uses pslibrary's PAW files with an added f projector. That projector was set by agreement with VASP, so a repeat in VASP isn't wholly independent.", "warnings": ["The 4f electrons of Sm are held in the core, as for a trivalent atom, by pslibrary's PAW files with an added f projector that was set by agreement with VASP.", "Nothing tests how far the two crystals would react in time, or whether this interface could be grown. Other faces, endings or oxygen contents can give very different values."], "caution": "Some of these results are doubtful; see the notes after them.", "substrate": {"formula": "Sm2O2S", "space_group": "P-3m1", "lattice_lengths_A": [3.892, 3.892, 6.72], "face": "(0001)", "cells_in_the_ending": 1, "outer_planes_before_relaxing": "O, Sm at 0.6 Å, S at 2.5 Å", "on_the_relaxed_bare_face": "each element's outermost atom lies at a depth of 0.0 Å for O, 0.6 Å for Sm and 2.5 Å for S", "hse06_gap_eV": 3.93, "r2scan_rvv10_gap_without_spin_orbit_coupling_eV": 3.23, "spin_orbit_coupling_included": true, "bare_ionisation_energy_eV": 5.91, "bare_electron_affinity_eV": 1.98}, "film": {"formula": "ZnO", "space_group": "P6_3mc", "lattice_lengths_A": [3.232, 3.232, 5.202], "face": "(0001)A", "cells_in_the_ending": 4, "outer_planes_before_relaxing": "O, Zn₄ at 2.0 Å, O₄ at 2.6 Å", "on_the_relaxed_bare_face": "each element's outermost atom lies at a depth of 0.0 Å for O and 1.0 Å for Zn", "note": "The lattice lengths are the unstrained crystal's, and the bare levels the strained film's.", "hse06_gap_eV": 2.52, "r2scan_rvv10_gap_without_spin_orbit_coupling_eV": 1.19, "spin_orbit_coupling_included": true, "bare_ionisation_energy_eV": 7.1, "bare_electron_affinity_eV": 4.58}, "fit": "4 cells of ZnO(0001)A on 3 of Sm₂O₂S(0001), with [2-1-10] along [1-100], in 39.4 Å² and 117 atoms; the film is strained by +4.3% and +4.3% in the plane and −4.8% along its normal", "values": {"valence_offset_eV": -0.15, "conduction_offset_eV": -1.57, "work_of_separation_J_per_m2": 1.89, "shortest_distance_across_A": 2.0, "interface_dipole_eV": 1.04, "alignment": "staggered (type II), with the lower conduction edge in ZnO and the higher valence edge in Sm₂O₂S"}, "standard_errors": {"valence_offset_eV": 0.2, "conduction_offset_eV": 0.2, "interface_dipole_eV": 0.2}, "definitions": {"valence_offset_eV": "The film's valence edge less the substrate's.", "conduction_offset_eV": "The film's conduction edge less the substrate's.", "work_of_separation_J_per_m2": "The energy to part the interface into two relaxed slabs, with the film still strained.", "shortest_distance_across_A": "The shortest distance between an atom of the substrate and one of the film.", "interface_dipole_eV": "How far joining raises the film's levels against the substrate's, from where a common vacuum level puts them.", "standard_errors": "Rough allowances for tied endings, a field in a slab, charge in r²SCAN's bands or a semimetal's gap on the k-mesh. They aren't statistical, and leave out the method's own error."}, "search": ["the learned potential PET-MAD, with D3's dispersion, relaxed 32 placings of 2 pairs of endings, and has a work of separation of 2.16 J/m² for this one", "Sm₂O₂S ends, before relaxing and in one cell of its face, in O, Sm at 0.6 Å, S at 2.5 Å", "ZnO(0001)A is made neutral by a partly filled outer plane, and ends, before relaxing and in 4 cells of its face, in O, Zn₄ at 2.0 Å, O₄ at 2.6 Å", "the potential has no spin, and was given Y in place of Sm"], "other_endings": ["in the same DFT with ZnO ending in Zn₃, O₄ at 0.6 Å, Zn₄ at 2.6 Å, which ranks 0.23 J/m² behind: valence offset −0.73 eV, conduction offset −2.14 eV, dipole −0.23 eV and work of separation 1.63 J/m², with a bare ionisation energy of 6.41 eV for ZnO and Zn–O nearest across (its joined cell's furthest atom, of Sm, moved 1.53 Å; less sure, for a field in a slab, charge in r²SCAN's own bands, states deep in a bare slab's gap and a rearranged joined cell)"], "bonding": "shortest distance across 2.00 Å (Zn–O, the film's atom first); contacts within 1.17 times their covalent radii and 0.7 Å of both atoms' shortest: Zn–O 7.6 per nm² at 2.00 Å, O–Sm 7.6 per nm² at 2.27 Å", "structure": {"cell_A": [[0.0, 6.741, 0.0], [-5.838, -3.37, 0.0], [0.0, 0.0, 53.76]], "symbols": "O Sm S Sm O O Sm S Sm O O Sm S Sm O O Sm S Sm O O Sm S Sm O O Sm S Sm O O Sm S Sm O O Sm S Sm O O Sm S Sm O O O O Zn Zn Zn Zn O O O O Zn Zn Zn Zn O O O O Zn Zn Zn Zn O O O O Zn Zn Zn Zn O O O O Zn Zn Zn Zn O O O O Zn Zn Zn Zn O O O O Zn Zn Zn Zn O O O O Zn Zn Zn Zn O O O O Zn Zn Zn Zn O", "substrate_atoms": 45, "positions_from_the_learned_potential_A": [[-3.89, 2.25, 6.64], [-1.95, 1.12, 7.2], [-3.89, 0.0, 9.05], [-3.9, 2.25, 10.89], [-1.95, 1.12, 11.43], [-3.89, 2.25, 13.17], [-1.95, 1.12, 13.77], [-3.89, -0.0, 15.66], [-3.89, 2.25, 17.55], [-1.95, 1.12, 18.15], [-3.89, 2.25, 19.89], [-1.97, 1.13, 20.44], [-3.9, 0.0, 22.32], [-4.01, 2.43, 24.16], [-2.26, 1.42, 24.92], [-0.0, 2.25, 6.64], [-3.89, 4.49, 7.2], [-0.0, 0.0, 9.05], [-0.0, 2.25, 10.89], [-3.89, -2.25, 11.43], [-0.0, 2.25, 13.17], [-3.89, -2.25, 13.77], [0.0, 0.0, 15.66], [-0.0, 2.25, 17.55], [-3.89, -2.25, 18.15], [-0.0, 2.25, 19.89], [-3.88, -2.23, 20.44], [-0.0, 0.0, 22.15], [-0.09, 2.04, 24.17], [-3.47, 4.61, 24.91], [-1.95, 5.62, 6.64], [-0.0, 4.49, 7.2], [-1.95, 3.37, 9.05], [-1.95, -1.13, 10.89], [-5.84, 1.12, 11.43], [-1.95, 5.62, 13.17], [-5.84, 1.12, 13.77], [-1.95, 3.37, 15.66], [-1.95, 5.62, 17.55], [-5.84, 1.12, 18.15], [-1.95, 5.62, 19.89], [-5.83, 1.1, 20.44], [-1.95, 3.37, 22.28], [-1.72, 5.63, 24.18], [-0.12, 4.06, 24.92], [-1.91, 3.36, 47.11], [-4.88, 1.64, 47.12], [-4.88, -1.67, 47.11], [-3.09, 4.75, 46.65], [-3.09, 1.96, 46.65], [-5.84, -0.02, 46.73], [-5.5, 3.35, 46.65], [-2.91, 5.05, 44.72], [-2.91, 1.65, 44.72], [-0.0, 3.35, 44.68], [-0.02, 6.72, 44.72], [-1.95, -0.02, 44.2], [-1.92, 3.35, 44.2], [-4.88, 1.64, 44.2], [-4.88, -1.68, 44.2], [-1.95, -0.02, 42.22], [-1.95, 3.35, 42.22], [-4.87, 1.67, 42.22], [-4.87, -1.7, 42.22], [-2.92, 5.04, 41.74], [-2.92, 1.67, 41.74], [-0.0, 3.35, 41.74], [-0.0, 6.72, 41.74], [-2.92, 5.04, 39.74], [-2.92, 1.67, 39.74], [-0.0, 3.35, 39.74], [-0.0, 6.72, 39.74], [-1.95, -0.02, 39.27], [-1.95, 3.35, 39.27], [-4.87, 1.67, 39.27], [-4.87, -1.7, 39.27], [-1.95, -0.02, 37.27], [-1.95, 3.35, 37.27], [-4.87, 1.67, 37.27], [-4.87, -1.7, 37.27], [-2.92, 5.04, 36.79], [-2.92, 1.67, 36.79], [-0.0, 3.35, 36.79], [-0.0, 6.72, 36.79], [-2.92, 5.04, 34.79], [-2.92, 1.67, 34.79], [-0.0, 3.35, 34.79], [-0.0, 6.72, 34.79], [-1.95, -0.02, 34.32], [-1.95, 3.35, 34.32], [-4.87, 1.67, 34.32], [-4.87, -1.7, 34.32], [-1.95, -0.02, 32.32], [-1.95, 3.35, 32.32], [-4.87, 1.67, 32.32], [-4.87, -1.7, 32.32], [-2.92, 5.04, 31.84], [-2.92, 1.67, 31.84], [-0.0, 3.35, 31.84], [-0.0, 6.72, 31.84], [-2.97, 5.01, 29.85], [-2.87, 1.64, 29.85], [-0.0, 3.41, 29.86], [-0.0, 6.73, 29.83], [-1.96, -0.08, 29.37], [-1.95, 3.35, 29.37], [-4.81, 1.69, 29.37], [-4.92, -1.66, 29.37], [-1.97, -0.22, 27.37], [-1.95, 3.36, 27.39], [-4.68, 1.75, 27.38], [-5.03, -1.57, 27.38], [-3.12, 4.9, 26.86], [-2.7, 1.57, 26.86], [-0.03, 3.61, 26.86], [-5.84, 3.36, 26.98], [-5.83, 3.37, 25.05]], "relaxed_positions_A": [[-3.89, 2.25, 6.64], [-1.95, 1.12, 7.2], [-3.89, 0.0, 9.05], [-3.9, 2.25, 10.89], [-1.95, 1.12, 11.43], [-3.89, 2.25, 13.17], [-1.95, 1.12, 13.77], [-3.89, 0.0, 15.66], [-3.89, 2.25, 17.55], [-1.95, 1.12, 18.15], [-3.89, 2.25, 19.89], [-1.96, 1.13, 20.49], [-3.89, -0.0, 22.43], [-4.05, 2.34, 24.32], [-2.26, 1.34, 25.11], [-0.0, 2.25, 6.64], [-3.89, 4.49, 7.2], [-0.0, 0.0, 9.05], [-0.0, 2.25, 10.89], [-3.89, -2.25, 11.43], [0.0, 2.25, 13.17], [-3.89, -2.25, 13.77], [0.0, 0.0, 15.66], [0.0, 2.25, 17.55], [-3.89, -2.25, 18.15], [0.0, 2.25, 19.89], [-3.88, -2.24, 20.49], [0.0, -0.0, 22.27], [0.01, 2.05, 24.32], [-3.54, 4.65, 25.11], [-1.95, 5.62, 6.64], [-0.0, 4.49, 7.2], [-1.95, 3.37, 9.05], [-1.95, -1.13, 10.89], [-5.84, 1.12, 11.43], [-1.95, 5.62, 13.17], [-5.84, 1.12, 13.77], [-1.95, 3.37, 15.66], [-1.95, 5.62, 17.55], [-5.84, 1.12, 18.15], [-1.95, 5.62, 19.89], [-5.84, 1.11, 20.49], [-1.95, 3.37, 22.42], [-1.78, 5.71, 24.32], [-0.03, 4.11, 25.11], [-1.91, 3.36, 47.31], [-4.88, 1.65, 47.31], [-4.88, -1.66, 47.31], [-3.09, 4.75, 46.85], [-3.08, 1.97, 46.84], [-5.84, -0.01, 46.92], [-5.5, 3.36, 46.84], [-2.91, 5.06, 44.91], [-2.91, 1.66, 44.91], [-0.0, 3.36, 44.87], [-0.02, 6.73, 44.91], [-1.95, -0.01, 44.39], [-1.92, 3.36, 44.39], [-4.88, 1.65, 44.39], [-4.88, -1.67, 44.39], [-1.95, -0.01, 42.41], [-1.95, 3.36, 42.41], [-4.87, 1.67, 42.41], [-4.87, -1.7, 42.41], [-2.92, 5.04, 41.94], [-2.92, 1.67, 41.94], [-0.0, 3.36, 41.94], [-0.0, 6.73, 41.94], [-2.92, 5.05, 39.93], [-2.92, 1.67, 39.93], [-0.0, 3.36, 39.93], [-0.0, 6.73, 39.93], [-1.95, -0.01, 39.46], [-1.95, 3.36, 39.46], [-4.87, 1.67, 39.46], [-4.87, -1.7, 39.46], [-1.95, -0.01, 37.46], [-1.95, 3.36, 37.46], [-4.87, 1.67, 37.46], [-4.87, -1.7, 37.46], [-2.92, 5.04, 36.98], [-2.92, 1.67, 36.98], [-0.0, 3.36, 36.98], [-0.0, 6.73, 36.98], [-2.92, 5.05, 34.98], [-2.92, 1.67, 34.98], [-0.0, 3.36, 34.98], [-0.0, 6.73, 34.98], [-1.95, -0.01, 34.51], [-1.95, 3.36, 34.51], [-4.87, 1.67, 34.51], [-4.87, -1.7, 34.51], [-1.95, -0.01, 32.51], [-1.95, 3.36, 32.51], [-4.87, 1.67, 32.51], [-4.87, -1.7, 32.51], [-2.92, 5.04, 32.03], [-2.92, 1.67, 32.03], [-0.0, 3.36, 32.03], [-0.0, 6.73, 32.03], [-2.97, 5.01, 30.05], [-2.86, 1.65, 30.05], [-0.0, 3.42, 30.05], [-0.0, 6.73, 30.03], [-1.96, -0.08, 29.56], [-1.95, 3.36, 29.54], [-4.8, 1.7, 29.56], [-4.92, -1.65, 29.56], [-1.97, -0.23, 27.58], [-1.95, 3.36, 27.56], [-4.66, 1.76, 27.58], [-5.04, -1.56, 27.58], [-3.14, 4.9, 27.05], [-2.69, 1.56, 27.05], [-0.02, 3.62, 27.05], [-5.84, 3.36, 27.18], [-5.83, 3.37, 25.27]], "largest_force_eV_per_A": 0.043}, "notes_on_the_results": {"warnings": ["Alone, the slab of Sm₂O₂S carries a field, by which its bare levels were moved 0.14 eV.", "The slab of ZnO carries a field, by which its levels are put 1.35 eV higher at the interface than in its middle. The values are less sure for that.", "Alone, the slab of ZnO has states deep in its gap, as a face that isn't fully reconstructed does. Its bare levels, the dipole and the work may therefore be far from a real surface's, and so may the line-up where the crystals hardly bond.", "The joined cell has next to no gap in r²SCAN, so the offsets depend on how the states there are filled.", "Alone, the slab of ZnO has rearranged, moving an atom of O by 2.1 Å. Its bare levels are that slab's, and the work is measured against it."]}, "run_times": ["structure search with the learned potential PET-MAD and D3 (117 atoms): 386 s on 16 vCPUs (AMD EPYC).", "r²SCAN+rVV10 potentials and edges of a bulk crystal in our DFT code, 2 runs (4 to 5 atoms): 4 to 7 s each on 16 vCPUs (AMD EPYC).", "HSE06 band edges of a bulk crystal in our DFT code (5 atoms): 22 s on 16 vCPUs (AMD EPYC).", "HSE06 band edges of a bulk crystal in our DFT code (4 atoms): 13 s on 16 vCPUs (Intel Xeon).", "r²SCAN+rVV10 relaxation of a slab in our DFT code, 5 runs (45 to 117 atoms): 76 to 789 s each on 16 vCPUs (AMD EPYC, Intel Xeon).", "r²SCAN+rVV10 single point of a slab in our DFT code, 5 runs (45 to 117 atoms): 33 to 188 s each on 16 vCPUs (AMD EPYC, Intel Xeon)."]}